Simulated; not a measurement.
{"material": "Pm-3m Fe₄N(100) on Cmc2₁ Bi₂GeO₅(100)", "family": "metals on semiconductors and insulators", "design": {"substrate": "Bi2GeO5", "film": "Fe4N", "fit": 1}, "method": "One abrupt interface between two stoichiometric slabs in vacuum, at 0 K, with the film strained to the substrate. Indices are on the axes of each space group's standard setting. Each crystal was relaxed beforehand in r²SCAN+rVV10 in VASP. The learned potential PET-MAD ranked its faces and endings, and with D3 chose the arrangement, and but for magnetic metals and some other magnets set the film's thinning and inner displacements and each slab's far face, which DFT holds as they are. r²SCAN+rVV10 in our DFT code (PAW, 480 eV, dipole correction) relaxed up to 6 Å on each side of the interface, and the same atoms of each slab alone, for up to three pairs of endings. The values are those of the pair with the highest work of separation less the cost of its two cuts, which is the potential's less what the bare slabs gain in DFT. Band edges are those of the unstrained bulk crystals in HSE06, plus any spin–orbit shift, lined up by the atoms' potentials in each slab's middle, and followed to the interface along any field there. The spin–orbit shifts of Bi₂GeO₅ are HSE06's own, on that build. They're how far the whole zone's edges move, against the mean potential, when the coupling is turned on.", "check_against_measurements": {"summary": "The barriers were compared with published measurements on 249 pairs, whatever face was measured and with a pair's two barriers related by its measured gap, and were 0.45 eV off for electrons and 0.53 for holes (root mean square), with the largest misses on wide gaps. Their differences between two substrates under one metal beat predicting none, though for electrons only narrowly without the gaps of over 5 eV, but those between two metals on one substrate didn't: they were 0.44 eV off against 0.38, though 70% of those measured at 0.2 eV or more had the right sign. The works were compared with those of 62 pairs, mostly from liquid drops on ceramics or glass and then raised by 28% (the median by which the solid metals' calculated surface energies exceed their liquids' measured surface tensions), and were 0.76 J/m² too high on average, most of all on nitrides, SiC and diamond, and their differences were worse than predicting none (1.04 against 0.54 J/m²). The dipole is unchecked. Where two metals' barriers were calculated to differ by 0.65 eV or more, the measured difference was typically a third of that, so a ranking of metals is the calculation's, and may not hold in real contacts. The 25 electron barriers that were calculated at 0.6 eV or less, with 1.5 eV or more for holes, were 0.5 eV too low on average. About a fifth of the library was added after this comparison: most of its magnets, ordered alloys and semimetals, every crystal of over 24 atoms, and those with Pr, Nd or a noble gas. Eleven electron barriers with those metals, seven of them Cr's, were then 0.77 eV off, or 0.43 without Cr on BN, which was 2.2 eV too low. Three more were stopped unfinished.", "properties": {"electron barrier": {"bar": "missed, with an error in a change of substrate of 0.63 eV, against a bar of 0.40 and 1.31 for predicting no change", "least_change_taken_as_resolved": "0.65 eV"}, "hole barrier": {"bar": "missed, with an error in a change of substrate of 0.80 eV, against a bar of 0.40 and 1.71 for predicting no change", "least_change_taken_as_resolved": "0.8 eV"}}, "failed": {"a barrier's change between two metals on one substrate": "an error of 0.44 eV, against a bar of 0.40 and 0.38 for predicting no change", "work of separation": "an error in a change of 1.04 J/m², against a bar of 0.45 and 0.54 for predicting no change"}}, "known_limit": "Against measurements of liquid metals on crystals with a gap, this method's works of separation did worse than predicting no change. They are those of ideal, clean faces, and can be many times the measured ones, above all on diamond, SiC and nitrides. Our DFT code often warns that a k-mesh, which is shifted off Γ, lacks the crystal's symmetry. For 107 bulk crystals with that warning, the HSE06 gaps were within 0.1 eV of VASP's. Its effect on the slabs is untested.", "warnings": ["r²SCAN often makes a magnetic metal's moments too large, as it may Fe₄N's.", "Nothing tests how far the two crystals would react in time, or whether this interface could be grown. Other faces, endings or oxygen contents can give very different values."], "caution": "Some of these results are doubtful; see the notes after them.", "substrate": {"formula": "Bi2GeO5", "space_group": "Cmc2_1", "lattice_lengths_A": [15.671, 5.484, 5.356], "face": "(100)", "cells_in_the_ending": 1, "outer_planes_before_relaxing": "O₂, Bi₂ at 1.3 Å, O₂ at 2.4 Å (the cut goes through a plane of O₄, and leaves it partly filled, with O₂)", "on_the_relaxed_bare_face": "each element's outermost atom lies at a depth of 0.0 Å for O, 0.9 Å for Bi and 3.5 Å for Ge", "hse06_gap_eV": 3.43, "r2scan_rvv10_gap_without_spin_orbit_coupling_eV": 2.92, "spin_orbit_coupling_included": true, "bare_ionisation_energy_eV": 8.15, "bare_electron_affinity_eV": 4.72}, "film": {"formula": "Fe4N", "space_group": "Pm-3m", "lattice_lengths_A": [3.789, 3.789, 3.789], "face": "(100)", "cells_in_the_ending": 1, "outer_planes_before_relaxing": "Fe₂, Fe₂N at 1.9 Å", "on_the_relaxed_bare_face": "each element's outermost atom lies at a depth of 0.0 Å for Fe and 2.0 Å for N", "note": "The lattice lengths are the unstrained crystal's, and the bare levels the strained film's.", "bare_work_function_eV": 4.15}, "fit": "2 cells of Fe₄N(100) on 1 of Bi₂GeO₅(100), with [01-1] along [001], in 29.4 Å² and 88 atoms; the film is strained by +2.3% and −0.1% in the plane and −1.2% along its normal", "values": {"electron_barrier_eV": 1.09, "hole_barrier_eV": 2.34, "work_of_separation_J_per_m2": 2.52, "shortest_distance_across_A": 1.84, "interface_dipole_eV": -1.66}, "standard_errors": {}, "definitions": {"electron_barrier_eV": "The substrate's conduction edge less the Fermi level.", "hole_barrier_eV": "The Fermi level less the substrate's valence edge.", "work_of_separation_J_per_m2": "The energy to part the interface into two relaxed slabs, with the film still strained.", "shortest_distance_across_A": "The shortest distance between an atom of the substrate and one of the film.", "interface_dipole_eV": "How far joining raises the film's levels against the substrate's, from where a common vacuum level puts them."}, "search": ["the learned potential PET-MAD, with D3's dispersion, relaxed 32 placings of 2 pairs of endings, and has a work of separation of 4.34 J/m² for this one", "Bi₂GeO₅ ends, before relaxing and in one cell of its face, in O₂, Bi₂ at 1.3 Å, O₂ at 2.4 Å (the cut goes through a plane of O₄, and leaves it partly filled, with O₂)", "Fe₄N ends, before relaxing and in one cell of its face, in Fe₂, Fe₂N at 1.9 Å", "the potential has no spin, and was given Cr in place of Fe", "in the search, magnetic Fe₄N kept its bulk's structure throughout"], "other_endings": [], "bonding": "shortest distance across 1.84 Å (Fe–O, the film's atom first); contacts within 1.17 times their covalent radii and 0.7 Å of both atoms' shortest: Fe–O 13.6 per nm² at 1.84–1.92 Å", "magnetism": ["bulk Fe₄N is ferromagnetic, with 2.7 to 3.1 µB on Fe and 10.9 µB for each formula unit, which came lowest from 6 collinear starts in VASP's r²SCAN before it was relaxed, by 132 meV for each magnetic atom; longer and non-collinear orders weren't tried, and the real crystal's may differ", "in our DFT code's spheres, which differ from VASP's, its magnetic atoms nearest the interface have 2.5 to 2.8 µB on Fe, against 3.0 to 3.1 µB on Fe at the bare face; inside the slab they have 2.5 to 3.1 µB on Fe", "with spins started as in the bulk, the joined cell has 87.8 µB, and its parts 90.9"], "moments_of_the_structures_atoms_bohr_magnetons": [0.0, -0.0, -0.0, 0.0, -0.0, -0.0, -0.0, -0.0, 0.0, 0.0, 0.0, 0.0, 0.0, 0.0, -0.0, -0.0, -0.0, -0.0, 0.0, 0.0, 0.0, 0.0, -0.0, -0.0, 0.0, 0.0, -0.0, 0.0, 0.0, 0.0, -0.0, -0.0, -0.0, -0.0, -0.0, -0.0, 0.0, -0.0, -0.0, 0.0, -0.0, -0.0, -0.02, -0.01, -0.26, 0.0, 0.09, 0.09, 2.75, 2.75, 0.06, 3.08, 2.48, 2.56, 2.56, 0.08, 3.12, 2.49, 2.54, 2.54, 0.07, 3.1, 2.42, 2.56, 2.51, 0.05, 2.8, 2.59, 2.75, 2.75, 0.06, 3.09, 2.48, 2.56, 2.56, 0.08, 3.12, 2.49, 2.54, 2.54, 0.07, 3.1, 2.44, 2.39, 2.41, 0.04, 2.83, 2.5], "structure": {"cell_A": [[5.356, 0.0, 0.0], [0.0, 5.484, 0.0], [0.0, 0.0, 51.2]], "symbols": "O O Bi Bi O O Ge Ge O O O O Bi Bi O O O O Bi Bi O O Ge Ge O O O O Bi Bi O O O O Bi Bi O O Ge Ge O O O O Bi Bi O O Fe Fe N Fe Fe Fe Fe N Fe Fe Fe Fe N Fe Fe Fe Fe N Fe Fe Fe Fe N Fe Fe Fe Fe N Fe Fe Fe Fe N Fe Fe Fe Fe N Fe Fe", "substrate_atoms": 48, "positions_from_the_learned_potential_A": [[1.81, 4.87, 6.76], [4.49, 0.64, 6.76], [5.33, 4.47, 7.65], [2.65, 1.03, 7.65], [3.41, 5.01, 9.14], [0.73, 0.48, 9.14], [0.23, 1.7, 10.26], [2.9, 3.8, 10.26], [3.95, 2.35, 9.97], [1.27, 3.14, 9.97], [0.36, 1.16, 11.9], [3.04, 4.34, 11.9], [2.69, 1.23, 12.9], [0.02, 4.26, 12.9], [4.14, 0.05, 14.17], [1.46, 5.43, 14.17], [1.46, 2.69, 14.2], [4.14, 2.79, 14.2], [0.02, 1.52, 15.47], [2.69, 3.97, 15.47], [3.13, 1.81, 16.58], [0.45, 3.68, 16.58], [0.17, 4.46, 18.1], [2.84, 1.03, 18.1], [3.81, 4.99, 18.1], [1.13, 0.49, 18.1], [0.45, 3.68, 19.62], [3.13, 1.81, 19.62], [2.69, 3.97, 20.74], [0.02, 1.52, 20.74], [4.14, 2.79, 22.01], [1.46, 2.69, 22.01], [1.46, 5.43, 22.04], [4.14, 0.05, 22.04], [0.02, 4.26, 23.31], [2.69, 1.23, 23.31], [3.05, 4.47, 24.32], [0.54, 0.95, 24.54], [0.19, 1.78, 26.01], [2.88, 3.8, 25.9], [3.85, 2.31, 25.92], [1.15, 3.31, 26.11], [0.44, 1.04, 27.57], [3.34, 4.81, 27.23], [2.72, 2.29, 29.41], [5.28, 4.58, 28.23], [4.15, 5.09, 30.13], [1.33, 5.11, 30.19], [2.74, 5.09, 44.44], [0.06, 5.09, 44.44], [1.4, 3.72, 44.44], [1.4, 0.98, 42.57], [1.4, 3.72, 42.57], [2.74, 5.09, 40.7], [0.06, 5.09, 40.7], [1.4, 3.72, 40.7], [1.4, 0.98, 38.83], [1.4, 3.72, 38.83], [2.74, 5.09, 36.96], [0.06, 5.09, 36.96], [1.4, 3.72, 36.96], [1.4, 0.98, 35.09], [1.4, 3.72, 35.09], [2.74, 5.09, 33.22], [0.06, 5.09, 33.22], [1.4, 3.72, 33.22], [1.4, 0.98, 31.35], [1.4, 3.72, 31.35], [0.06, 2.35, 44.44], [2.74, 2.35, 44.44], [4.08, 0.98, 44.44], [4.08, 3.72, 42.57], [4.08, 0.98, 42.57], [0.06, 2.35, 40.7], [2.74, 2.35, 40.7], [4.08, 0.98, 40.7], [4.08, 3.72, 38.83], [4.08, 0.98, 38.83], [0.06, 2.35, 36.96], [2.74, 2.35, 36.96], [4.08, 0.98, 36.96], [4.08, 3.72, 35.09], [4.08, 0.98, 35.09], [0.06, 2.35, 33.22], [2.74, 2.35, 33.22], [4.08, 0.98, 33.22], [4.08, 3.72, 31.35], [4.08, 0.98, 31.35]], "relaxed_positions_A": [[1.81, 4.87, 6.76], [4.49, 0.64, 6.76], [5.33, 4.47, 7.65], [2.65, 1.03, 7.65], [3.41, 5.01, 9.14], [0.73, 0.48, 9.14], [0.23, 1.7, 10.26], [2.9, 3.8, 10.26], [3.95, 2.35, 9.97], [1.27, 3.14, 9.97], [0.36, 1.16, 11.9], [3.04, 4.34, 11.9], [2.69, 1.23, 12.9], [0.02, 4.26, 12.9], [4.14, 0.05, 14.17], [1.46, 5.43, 14.17], [1.46, 2.69, 14.2], [4.14, 2.79, 14.2], [0.02, 1.52, 15.47], [2.69, 3.97, 15.47], [3.13, 1.81, 16.58], [0.45, 3.68, 16.58], [0.17, 4.46, 18.1], [2.84, 1.03, 18.1], [3.81, 4.99, 18.1], [1.13, 0.49, 18.1], [0.45, 3.68, 19.62], [3.13, 1.81, 19.62], [2.69, 3.97, 20.74], [0.02, 1.52, 20.74], [4.14, 2.79, 22.01], [1.46, 2.69, 22.01], [1.46, 5.43, 22.04], [4.14, 0.05, 22.04], [0.02, 4.26, 23.31], [2.69, 1.23, 23.31], [3.08, 4.51, 24.32], [0.54, 0.9, 24.55], [0.17, 1.79, 25.98], [2.88, 3.79, 25.89], [3.83, 2.28, 25.82], [1.15, 3.3, 26.01], [0.36, 1.14, 27.58], [3.31, 4.7, 27.29], [2.66, 2.24, 29.44], [5.35, 4.66, 28.27], [4.08, 4.99, 29.97], [1.32, 5.29, 30.02], [2.26, 5.23, 44.4], [-0.42, 5.23, 44.4], [0.92, 3.86, 44.4], [0.92, 1.12, 42.53], [0.92, 3.86, 42.53], [2.26, 5.23, 40.66], [-0.42, 5.23, 40.66], [0.92, 3.86, 40.66], [0.92, 1.12, 38.79], [0.92, 3.86, 38.79], [2.26, 5.23, 36.92], [-0.42, 5.23, 36.92], [0.92, 3.86, 36.92], [1.05, 1.1, 35.07], [1.07, 3.83, 35.06], [2.53, 5.18, 33.28], [-0.14, 5.14, 33.24], [1.21, 3.77, 33.2], [1.17, 1.12, 31.42], [1.45, 4.0, 31.32], [-0.42, 2.49, 44.4], [2.26, 2.49, 44.4], [3.6, 1.12, 44.4], [3.6, 3.86, 42.53], [3.6, 1.12, 42.53], [-0.42, 2.49, 40.66], [2.26, 2.49, 40.66], [3.6, 1.12, 40.66], [3.6, 3.86, 38.79], [3.6, 1.12, 38.79], [-0.42, 2.49, 36.92], [2.26, 2.49, 36.92], [3.6, 1.12, 36.92], [3.76, 3.81, 35.07], [3.74, 1.09, 35.05], [-0.13, 2.42, 33.16], [2.55, 2.42, 33.2], [3.89, 1.06, 33.18], [4.04, 3.68, 31.37], [4.02, 0.77, 31.32]], "largest_force_eV_per_A": 0.044}, "notes_on_the_results": {"warnings": ["Bi₂GeO₅'s bare levels, and so the dipole, are those of its partly filled plane, and may be far from a real surface's. So may the line-up, where the crystals hardly bond.", "The joined cell has rearranged, moving an atom of Bi in Bi₂GeO₅ by 1.3 Å, and another search could end elsewhere.", "The crystals have begun to react or mix, and the values include that. These atoms have lost at least half of their shortest bonds to their own crystal, and are bonded to the other: 1 Bi of Bi₂GeO₅ (from O to Fe) and 2 O of Bi₂GeO₅ (from Bi to Fe).", "The comparison with measurements had no search of the whole zone, and took every spin–orbit shift from r²SCAN, so it doesn't test how the edges of Bi₂GeO₅ are found here."]}, "run_times": ["structure search with the learned potential PET-MAD and D3 (88 atoms): 161 s on 16 vCPUs (AMD EPYC).", "r²SCAN+rVV10 potentials and edges of a bulk crystal in our DFT code (16 atoms): 19 s on 16 vCPUs (AMD EPYC).", "HSE06 band edges of a bulk crystal in our DFT code (16 atoms): 34 s on 16 vCPUs (Intel Xeon).", "r²SCAN+rVV10 relaxation of a slab in our DFT code, 4 runs (40 to 88 atoms): 69 to 2,316 s each on 16 vCPUs (Intel Xeon).", "r²SCAN+rVV10 single point of a slab in our DFT code (88 atoms): 174 s on 60 vCPUs (AMD EPYC).", "r²SCAN+rVV10 single point of a slab in our DFT code, 2 runs (40 to 48 atoms): 53 to 130 s each on 16 vCPUs (AMD EPYC, Intel Xeon).", "HSE06 band edges of Bi₂GeO₅, at listed points and over the zone, in our DFT code (16 atoms): 24 s on 16 vCPUs (Intel Xeon).", "HSE06 band edges of Bi₂GeO₅ over the zone, without and with spin–orbit coupling, each started from r²SCAN, in our DFT code (16 atoms): 368 s on 16 vCPUs (Intel Xeon)."]}